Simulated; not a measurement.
{"property": "segregation of a dopant, solute or vacancy to a planar fault", "host": "WSi2", "host_structure": "C11b", "fault": "stacking fault on (1 1 0), with a shift of 1/4[1 -1 1]", "guest": "N on a site of Si", "series": ["Guests on sites of Si at the stacking fault on (1 1 0), with a shift of 1/4[1 -1 1] in C11b WSi2"], "definition": "A segregation energy is that of the cell with the guest at a site, less that with it at the reference, 12.5 Å from the fault's middle. A negative one means that the fault binds the guest.", "method": "r²SCAN, with plane waves and PAW, in a fixed periodic cell of 132 sites, in which the faults lie 25 Å apart and the guest 9.0 Å from its images. The learned potential PET-MAD, which knows no charge, relaxed 15 starts, with the guest or its neighbours pushed off each site. r²SCAN relaxed every atom, from each ideal site and from a form off it, keeping each start's symmetry. The plane waves faded out smoothly about a cutoff of 510 eV, with Gaussian smearing of 0.2 eV, and energies are taken to zero width. It was relaxed on 3×3×1 k-points, and its energy is on 8×8×2. The DFT code's search for lower electronic states ran on each final structure, on the coarser mesh, and included magnetic ones. PBEsol and RPBE repeated the main sites as single points on r²SCAN's structures, at 480 and 480 eV. The structures were scaled by 0.999 for PBEsol and 1.011 for RPBE, which brings the pure host to that functional's own volume. There is no spin–orbit coupling, and no vibration or temperature. Neighbours are listed out to 3.15 Å, or to 1.22 times the nearest one's distance if that is more.", "known_errors": "These segregation energies haven't been checked against measurements. Wider or longer cells, or denser k-meshes, moved the energies of ten substitutional solutes in nonmagnetic elemental metals by 0.005 eV (5%) on average, and at most by 0.02. Larger cells weren't tried in compounds. A search with three times the starts and no symmetry changed one of 13 cases drawn at random, none of them an interstitial, by over 0.01 eV. That was Ni in TiN, by 0.06, which can leave its site in several directions. A metal's expansion is an estimate, corrected by the finer mesh's stress and a guessed stiffness, and can differ by 0.05 Å from its relaxed structure's.", "doubts": ["Some of these results are doubtful; see the notes after them."], "segregation_energy_on_the_site_nearest_the_fault's_middle_eV": {"r2SCAN": -0.73, "PBEsol": -0.705, "RPBE": -0.747}, "agreement": "The methods agree on the sign. They span 0.042, or 6% of their mean size.", "sites": [{"height_ang": 1.11, "segregation_energy_eV": {"r2SCAN": -0.73, "PBEsol": -0.705, "RPBE": -0.747}, "r2SCAN": {"without_the_guest": {"neighbours_ang": "2 Si at 2.577, 2 W at 2.591, 2 W at 2.609, 1 Si at 2.612, 1 Si at 2.622, 1 Si at 2.634, 1 W at 2.636", "bader_charge_e": -0.04}, "neighbours_ang": "1 Si at 1.724, 1 W at 2.034, 2 W at 2.165, 1 Si at 2.817, 1 Si at 2.954, 1 Si at 3.018", "move_off_the_site_ang": 1.18, "bader_charge_e": -1.78, "segregation_on_the_coarser_mesh_eV": -0.749}}, {"height_ang": -3.38, "segregation_energy_eV": {"r2SCAN": -0.323, "PBEsol": -0.303, "RPBE": -0.296}, "r2SCAN": {"without_the_guest": {"neighbours_ang": "1 Si at 2.577, 2 W at 2.603, 3 W at 2.612, 1 Si at 2.612, 1 Si at 2.625, 2 Si at 2.632", "bader_charge_e": -0.04}, "neighbours_ang": "1 Si at 1.741, 1 W at 2.183, 1 W at 2.266, 1 W at 2.282, 1 W at 2.295, 1 Si at 3.106", "move_off_the_site_ang": 1.05, "bader_charge_e": -1.86, "segregation_on_the_coarser_mesh_eV": -0.325}}, {"height_ang": -5.65, "segregation_energy_eV": {"r2SCAN": -0.084}, "r2SCAN": {"without_the_guest": {"neighbours_ang": "1 Si at 2.570, 3 W at 2.608, 2 W at 2.617, 4 Si at 2.631", "bader_charge_e": -0.03}, "neighbours_ang": "1 Si at 1.746, 1 W at 2.239, 1 W at 2.268, 1 W at 2.273, 1 W at 2.301, 1 Si at 3.140", "move_off_the_site_ang": 1.03, "bader_charge_e": -1.85, "segregation_on_the_coarser_mesh_eV": -0.094}}, {"height_ang": -10.19, "segregation_energy_eV": {"r2SCAN": -0.006}, "r2SCAN": {"without_the_guest": {"neighbours_ang": "1 Si at 2.577, 5 W at 2.612, 4 Si at 2.629", "bader_charge_e": -0.04}, "neighbours_ang": "1 Si at 1.753, 1 W at 2.263, 3 W at 2.270", "move_off_the_site_ang": 1.01, "bader_charge_e": -1.84, "segregation_on_the_coarser_mesh_eV": -0.006}}, {"height_ang": 12.46, "role": "the reference", "stands_at_eV": 0.0, "r2SCAN": {"without_the_guest": {"neighbours_ang": "1 Si at 2.577, 5 W at 2.612, 4 Si at 2.628", "bader_charge_e": -0.04}, "neighbours_ang": "1 Si at 1.753, 4 W at 2.268", "move_off_the_site_ang": 1.01, "bader_charge_e": -1.84}}], "relaxation_volume_at_the_reference_from_the_cell's_pressure_r2SCAN_ang3": -1.1, "clean_fault_r2SCAN": {"energy_mJ_per_m2": 518, "expansion_along_the_normal_ang": -0.06, "volume_for_each_site_ang3": 13.38}, "perfect_crystal_r2SCAN": {"space_group": "I4/mmm (139)", "unstrained_cell_to_which_the_indices_refer": {"a_ang": 3.211, "b_ang": 3.211, "c_ang": 7.804, "alpha": 90.0, "beta": 90.0, "gamma": 90.0}, "bulk_modulus_at_fixed_shape_and_sites_GPa": 237}, "structures_r2SCAN": {"about": "The atoms are those nearest the guest, in Å from it, with z along the fault's normal.", "cell_ang": [[9.029, 0.0, 0.0], [4.46, 7.85, 0.0], [-2.257, 0.0, 24.918]], "at_a_height_of_1.11_ang": ["N 0.000 0.000 0.000", "Si -0.084 1.656 0.474", "W -0.017 0.161 -2.027", "W -2.138 0.159 0.286", "W 2.147 0.163 0.252", "Si 1.109 -0.495 2.541", "Si -1.166 0.806 2.591", "Si -0.012 -2.400 -1.830", "Si -2.224 -1.194 -1.936", "Si 2.123 -2.394 0.267", "Si -2.135 -2.413 0.287", "Si 2.284 -1.199 -1.955", "Si 2.202 1.511 -1.952", "Si -0.011 2.752 -1.928", "Si -2.292 1.504 -1.966", "W -1.165 -1.799 2.624", "W 1.099 2.157 2.587", "Si 2.215 2.784 0.286", "Si -2.277 2.781 0.272", "W 0.004 -3.822 0.267", "Si 1.084 -3.065 2.492", "Si -3.394 -0.479 2.539", "Si 3.342 0.815 2.536", "Si -1.133 -0.503 -4.215", "Si 1.115 0.827 -4.221", "Si -1.175 3.468 2.559", "Si -4.479 -1.160 0.297", "Si 4.426 1.521 0.286", "W 1.137 -1.797 -4.196", "W -3.431 2.123 2.521"], "at_the_reference": ["N 0.000 0.000 0.000", "Si -1.515 -0.881 0.000", "W -0.235 -0.137 2.250", "W -0.235 -0.137 -2.250", "W 0.901 -2.083 0.000", "W -1.367 1.812 0.000", "Si 2.005 1.167 2.139", "Si 2.005 1.167 -2.139", "Si 0.923 3.018 0.000", "Si 3.080 -0.689 0.000", "Si -0.238 2.478 2.251", "Si 2.037 -1.431 2.251", "Si 2.037 -1.431 -2.251", "Si -0.238 2.478 -2.251", "Si -0.215 -2.757 2.264", "Si -0.215 -2.757 -2.264", "Si -2.503 1.175 2.264", "Si -2.504 1.175 -2.264", "Si -1.358 -3.421 0.000", "Si -3.646 0.509 0.000", "Si -2.498 -1.454 2.280", "Si -2.498 -1.454 -2.281", "W 3.201 1.863 0.000", "W -3.641 -2.119 0.000", "Si 0.881 0.512 4.500", "Si 0.880 0.513 -4.500"]}, "notes_on_the_results": {"doubts": ["The guest lies 1.01 Å off its site at the reference, and not every direction was tried at each site. "]}, "run_times": ["r²SCAN relaxation of the perfect crystal, in the DFT code (3 atoms): 45 s on 8 vCPUs (AMD EPYC).", "a search of a boundary's structures on the learned potential PET-MAD (33 atoms): 40 s on 16 vCPUs (Intel Xeon).", "r²SCAN relaxation of a fault, with single points of it and of the perfect crystal, in the DFT code (33 atoms): 418 s on 16 vCPUs (AMD EPYC).", "a search of a guest's sites and forms on the learned potential PET-MAD (132 atoms): 49 s on 16 vCPUs (AMD EPYC).", "r²SCAN runs of the wide cell without a guest, in the DFT code, 2 runs (132 atoms): 252 to 701 s each on 16 vCPUs (AMD EPYC, Intel Xeon).", "r²SCAN relaxation and single point of a guest at one site, in the DFT code, 10 runs (132 atoms): 798 to 3,374 s each on 16 vCPUs (AMD EPYC, Intel Xeon).", "PBEsol search for the perfect crystal's volume, in the DFT code (3 atoms): 11 s on 8 vCPUs (AMD EPYC).", "PBEsol single points on r²SCAN's structures, in the DFT code, 3 runs (132 atoms): 727 to 1,978 s each on 16 vCPUs (AMD EPYC 9755, Intel Xeon, Intel Xeon 6975P-C).", "RPBE search for the perfect crystal's volume, in the DFT code (3 atoms): 21 s on 8 vCPUs (AMD EPYC).", "RPBE single points on r²SCAN's structures, in the DFT code, 3 runs (132 atoms): 1,880 to 1,929 s each on 16 vCPUs (Intel Xeon)."]}